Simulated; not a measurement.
{"series": "Single impacts of Ar at 25 eV on α-cristobalite SiO₂(101) with 4.9 single silanols per nm², after adding 2.5 HF per nm², along the normal", "what_changes": "the aim", "about": "These values are gathered from the members' own records, and the series may have further members that aren't given here. A pair of members is compared in the methods that have both. The methods disagree on it if two put it in opposite orders, each by more than any stated margin, and it's otherwise too close to tell if one is within that margin. Signs are counted likewise. A percentage is null where the mean size is within the margin. Agreement between methods doesn't show that they're right.", "quantities": [{"quantity": "the share of its energy that the projectile takes away, in %", "methods_and_checks": ["Each value is from one trajectory of a neutral atom into a slab at rest, by Born–Oppenheimer dynamics in VASP in the functional that is named. It hasn't been checked against measurements. The periodic cells are small, which can change what leaves and the damage. Such cells were tested against much larger ones with Ar, on a learned potential. Where either cell lost an atom off its top, both lost as many in about 70%. The counts of broken bonds differed by 28% of their mean. Bonds are judged by distance."], "members": [{"member": "a point 0.1 Å from the highest Si atom", "note": "In r²SCAN: The Ar is reflected, and keeps 1.62 eV (6.5% of its energy). Nothing else leaves within 573 fs. Once relaxed, atoms of the slab that have moved by over 1 Å: 2 Si, 3 O, 1 F and 5 H (the deepest began 2.1 Å beneath the host's top). The furthest move is 5.75 Å. Bonds between its remaining atoms that are broken: 3 O–H, 1 Si–O and 1 Si–F. New ones: 3 O–H, 2 Si–O and 1 Si–F (0.98 to 1.66 Å). Its own record lists a doubt.", "r²SCAN": 6.5}, {"member": "point 1 of an evenly scattered sequence", "note": "In r²SCAN: The Ar is reflected, and keeps 2.13 eV (8.5% of its energy). Nothing else leaves within 244 fs. No bond is left broken or new.", "r²SCAN": 8.5}]}, {"quantity": "the projectile's greatest depth beneath the host's highest atom, in Å", "methods_and_checks": ["Each value is from one trajectory of a neutral atom into a slab at rest, by Born–Oppenheimer dynamics in VASP in the functional that is named. It hasn't been checked against measurements."], "members": [{"member": "a point 0.1 Å from the highest Si atom", "note": "Its own record lists a doubt.", "r²SCAN": -0.26}, {"member": "point 1 of an evenly scattered sequence", "r²SCAN": 0.78}]}, {"quantity": "the greatest kinetic energy of any of the slab's atoms, in eV", "methods_and_checks": ["Each value is from one trajectory of a neutral atom into a slab at rest, by Born–Oppenheimer dynamics in VASP in the functional that is named. It hasn't been checked against measurements."], "members": [{"member": "a point 0.1 Å from the highest Si atom", "note": "Its own record lists a doubt.", "r²SCAN": 11.7}, {"member": "point 1 of an evenly scattered sequence", "r²SCAN": 4.36}]}, {"quantity": "the potential energy at the step with the greatest force on the projectile, in eV", "methods_and_checks": ["Single points in VASP on structures from one r²SCAN trajectory for each member, counted from the slab at rest and the projectile far away. All the methods share those structures, and what an impact leaves is partly chance, so their agreement doesn't make a jump between members a trend. No such energy has been checked against a measurement."], "members": [{"member": "a point 0.1 Å from the highest Si atom", "note": "Its own record lists a doubt.", "r²SCAN": 8.17, "r²SCAN+rVV10": 8.08, "PBEsol": 7.82, "RPBE": 8.54, "HSE06": 8.13}, {"member": "point 1 of an evenly scattered sequence", "r²SCAN": 13.12, "r²SCAN+rVV10": 12.94, "PBEsol": 12.53, "RPBE": 14.04}], "agreement": {"margin": 0.2, "all methods": {"on_each_member's_sign": {"agree": 2, "disagree": 0}, "on_each_pair's_order": {"agree": 1, "disagree": 0}}, "r²SCAN+rVV10 against r²SCAN": {"on_each_member's_sign": {"agree": 2, "disagree": 0}, "on_each_pair's_order": {"agree": 1, "disagree": 0}, "mean_difference": -0.135, "mean_absolute_difference_as_percent_of_the_mean_size": 1.3, "mean_absolute_difference_in_changes_between_members_as_percent_of_their_mean_size": 1.8}, "PBEsol against r²SCAN": {"on_each_member's_sign": {"agree": 2, "disagree": 0}, "on_each_pair's_order": {"agree": 1, "disagree": 0}, "mean_difference": -0.47, "mean_absolute_difference_as_percent_of_the_mean_size": 4.4, "mean_absolute_difference_in_changes_between_members_as_percent_of_their_mean_size": 4.8}, "RPBE against r²SCAN": {"on_each_member's_sign": {"agree": 2, "disagree": 0}, "on_each_pair's_order": {"agree": 1, "disagree": 0}, "mean_difference": 0.645, "mean_absolute_difference_as_percent_of_the_mean_size": 6.1, "mean_absolute_difference_in_changes_between_members_as_percent_of_their_mean_size": 11.1}}}]}